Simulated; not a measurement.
{"reaction": "PtCl2(CO)2 + SiHCl3 → PtH(SiCl3)Cl2(CO)2", "what": "Oxidative addition in the gas: the metal inserts into the Si–H bond of SiHCl3.", "about": "One reaction of two uncharged molecules in the gas. The first is a precursor for atomic layer or chemical vapour deposition, a fragment of one or the product of its earlier exchanges, and the other a co-reactant, etchant, by-product or radical that it may meet. Such reactions run where doses overlap, and are only analogues of those on a surface. The reaction was listed by rule, so the same pair may react faster in another way, and its molecules may never have been made. Each is taken as a monomer, though some, such as BH3 and many of Al's, dimerise. Formulas show which atoms are joined, and no multiple bonds.", "method": {"program": "PySCF 2.15.1, in Gaussian basis sets with density fitting. Elements beyond Kr have scalar-relativistic core potentials, and lighter ones no relativity.", "search": "The learned potential OrbMol-v2 searched each molecule's shapes, conformers and spins. It sought the path from random guesses with the bonds half made, and by drawing the free molecules together, and followed each saddle down on both sides. Isomers of one complex are taken to interconvert freely.", "structures": "The lowest few forms of each molecule and the lowest path's saddles were relaxed in ωB97X-D3(BJ), in def2-TZVP with def2-SVP on C and H. So were that path's intermediates, and the reactants' complex and the deepest one where the potential binds them by over 34 kJ/mol, in one whole spin. That functional also gave the harmonic vibrations (by finite differences), the dipoles, the Mayer bond orders and the Hirshfeld charges, whose free atoms are spherical, spin-restricted Hartree–Fock ones.", "energies": "Single points on those structures in def2-TZVPD, with no counterpoise correction. ωB97M-V is the main method, and each molecule has the spin that is lowest in it. Open shells are unrestricted, and so is a singlet saddle, pair's complex or molecule with a partly filled d shell, where ωB97X-D3(BJ) finds that lower. Those states were tested for stability only in that functional, from which the others start. The d⁰ molecules of Cr, Ru and Os were tested too, unless a doubt says otherwise, but are taken as open shells only where all four functionals prefer that by 8 kJ/mol or more, since exact exchange favours it. Other singlet molecules are restricted and untested. r²SCAN has no exact exchange, and usually puts barriers too low. Spin–orbit coupling is left out, but for the levels of free O, OH and halogen atoms, which are from separate first-order PBE0 runs in our DFT code.", "CCSD(T)": "On restricted Hartree–Fock orbitals with a frozen core, in def2-TZVPP, plus MP2's change on going to def2-QZVPP. It isn't extrapolated to a complete basis. Transition metals' outer s and p shells, and the d shells of Ga to Br and In to I, are correlated in these valence bases with no counterpoise correction, which overbinds their saddles and complexes (by up to 26 kJ/mol, or 39%, in a few tests in MP2).", "thermal_terms": "Ideal gases at 1 bar, of rigid rotors with unscaled harmonic vibrations, each in one conformer. The entropy of modes under about 100 cm⁻¹ is damped by Grimme's formula. All the methods share these terms.", "rates": "Transition-state theory from the free reactants over each saddle, with Eckart's tunnelling. That is in series with their meeting, as hard spheres 5 Å across, and with the products' parting, by detailed balance with such a meeting (or for a single product, with its falling apart at kT/h). They're forward rates, in the limit of high pressure, with any complex in a steady state. An error of 10 kJ/mol changes one eightfold at 300 °C. The shared entropies' error can be tenfold too, and isn't in the spread."}, "known_errors": ["Against measurements on small molecules, ωB97M-V missed three of our five marks. Its reaction enthalpies are off by 7 kJ/mol on average (8%) in 27 cases with no transition metal, which passed, and by 20 (24%) in 14 with one, which missed. Its 16 rates of abstraction are off threefold on average, which passed. Its 12 other rates are off twentyfold, and their changes between like cases by 106%, which missed. The worst are its only two of transition metals: Ti(NMe2)4 with NH3 is ten million times too slow, for no known reason, and Fe(CO)4 with H2, which changes spin, 20,000 times too fast. Its 20 activation energies are off by 7 kJ/mol (42%), which missed. In that order CCSD(T), which lacks that Ti case, is off by 6%, 16%, elevenfold, eightfold and 21%. Four more cases have no calculated rate. Nearly all the rates are of silanes and germanes, and none is of Mo, W, Ru, Rh or Ir, nor of an exchange between centres, a silylation, an addition to an oxo or a transfer of O.", "In 47 random cases with a rate, most of them small, a separate search from other random starts gave one over ten times higher in 1 (2%), by 300,000 times, and over ten times lower in 2.", "DFT refines only the potential's lowest saddle for a stage, unless that fails. "], "molecules": {"PtCl2(CO)2": {"spin": "singlet", "charges_e": ["Pt +0.33"], "dipole_D": 5.68, "symmetry_number": 2}, "SiHCl3": {"spin": "singlet", "reacting_bonds": ["Si–H 1.47 Å, order 0.94"], "charges_e": ["Si +0.35"], "dipole_D": 0.83, "symmetry_number": 3}, "PtH(SiCl3)Cl2(CO)2": {"spin": "singlet", "reacting_bonds": ["Pt–Si 2.33 Å, order 0.78", "Pt–H 1.55 Å, order 0.80"], "charges_e": ["Pt +0.36"], "dipole_D": 4.36, "symmetry_number": 1}}, "the_parted_bond_in_the_product": "Si–H 2.64 Å, order 0.05", "reaction_enthalpy_at_298_K_kJ_mol": {"ωB97M-V": 27.4, "PW6B95-D3(BJ)": 41.7, "PBE0-D3(BJ)": 32.6, "r²SCAN-D4": 35.9, "CCSD(T)": 26.3, "range": "15.4 kJ/mol, 47% of their mean size", "signs": "agree"}, "of_which_zero_point_kJ_mol": 2.8, "reaction_entropy_at_298_K_J_mol_K": -164.2, "ωB97M-V_reaction_free_energy_at_1_bar_kJ_mol": {"100 °C": 89.7, "200 °C": 107.5, "300 °C": 125.1, "400 °C": 142.8}, "paths": [{"whole_spin": "singlet", "tries": 192, "path": "The lowest found. A lower one may exist.", "stages": [{"saddle_between": "the reactants' complex and the product, by descents in DFT", "imaginary_mode_cm-1": "189i", "enthalpy_over_the_free_reactants_at_298_K_kJ_mol": {"ωB97M-V": 99.8, "PW6B95-D3(BJ)": 111.0, "PBE0-D3(BJ)": 107.2, "r²SCAN-D4": 117.2, "CCSD(T)": 107.9, "range": "17.4 kJ/mol, 16% of their mean size", "signs": "agree"}, "of_which_zero_point_kJ_mol": -3.3, "entropy_at_298_K_J_mol_K": -160.7, "parting": ["Si–H 1.60 Å, order 0.71"], "forming": ["Pt–Si 2.65 Å, order 0.28", "Pt–H 1.77 Å, order 0.23"], "charge_on_the_first_reactants_atoms_e": 0.02, "structure_Å": "Pt 0.00 0.00 0.00; C 0.87 -1.16 -1.25; O 1.38 -1.83 -2.01; C -0.19 -0.12 2.10; O -0.25 -0.23 3.22; Cl -1.98 -1.17 -0.28; Cl 1.97 1.19 0.22; Cl -3.16 2.28 -1.19; Si -1.19 1.87 -1.44; H -0.92 1.51 0.09; Cl -1.01 0.87 -3.20; Cl -0.12 3.57 -1.59"}]}], "rates": {"°C": [100, 200, 300, 400], "log10_rate_constant_cm3_per_molecule_and_s": {"ωB97M-V": [-28.9, -26.0, -24.0, -22.6], "PW6B95-D3(BJ)": [-30.5, -27.2, -25.0, -23.5], "PBE0-D3(BJ)": [-30.0, -26.8, -24.7, -23.2], "r²SCAN-D4": [-31.4, -27.9, -25.6, -24.0], "CCSD(T)": [-30.1, -26.9, -24.7, -23.3], "range": [2.5, 1.9, 1.6, 1.4]}, "ωB97M-V_log10_chance_per_collision": [-19.3, -16.4, -14.5, -13.1], "ωB97M-V_limited_at_300_°C_by": "a saddle", "ωB97M-V_tunnelling_factor_at_the_highest_saddle": [1.0, 1.0, 1.0, 1.0]}, "doubts": ["A single product has to lose its energy in collisions, so at a reactor's low pressure the rate can be far lower, or the product may fall apart in another way."], "run_times": ["search over shapes, conformers and spins, with the learned potential OrbMol-v2, 3 runs (5 to 12 atoms): 15 to 80 s each on 4 vCPUs (AMD EPYC).", "ωB97X-D3(BJ) relaxations and vibrations, and single points in four functionals, in PySCF, 2 runs (7 to 12 atoms): 2,332 to 6,309 s each on 16 vCPUs (AMD EPYC).", "ωB97X-D3(BJ) relaxations and vibrations, and single points in four functionals, in PySCF (5 atoms): 83 s on 8 vCPUs (Intel Xeon).", "search for a reaction's path, with the learned potential OrbMol-v2, 2 runs (12 atoms): 207 to 427 s each on 16 vCPUs (AMD EPYC).", "ωB97X-D3(BJ) saddle search and vibrations, and single points in four functionals, in PySCF (12 atoms): 3,808 s on 16 vCPUs (AMD EPYC).", "CCSD(T) in a triple-zeta basis, and MP2 in that and a quadruple-zeta one, in PySCF, 2 runs (12 atoms): 5,177 to 5,882 s each on 32 vCPUs (AMD EPYC).", "CCSD(T) in a triple-zeta basis, and MP2 in that and a quadruple-zeta one, in PySCF (7 atoms): 822 s on 16 vCPUs (AMD EPYC).", "CCSD(T) in a triple-zeta basis, and MP2 in that and a quadruple-zeta one, in PySCF (5 atoms): 143 s on 4 vCPUs (AMD EPYC)."]}